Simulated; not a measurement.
{"series": "Adsorption of OHx on bare anatase TiO₂(101)", "what_changes": "the number of H", "about": "These values are gathered from the members' own records, and the series may have further members that aren't given here. A pair of members is compared in the methods that have both. The methods disagree on it if two put it in opposite orders, each by more than any stated margin, and it's otherwise too close to tell if one is within that margin. Signs are counted likewise. A percentage is null where the mean size is within the margin. Agreement between methods doesn't show that they're right.", "quantities": [{"quantity": "adsorption energy, in eV", "methods_and_checks": ["Plane-wave PAW DFT, with one adsorbate in a periodic slab's cell. A learned potential proposed the poses, r²SCAN+rVV10 relaxed the best, and the other functionals took its lowest structure, which they relaxed again on metals and left as it was elsewhere, so another form may be lower in them. Each value is for the lowest structure found in which the adsorbate stays whole, counted from the clean slab and the free adsorbate, and is negative for binding. A member that reacted in every start, or in effect in its lowest structure, is missing. Reactions weren't searched for and no barrier was calculated, so a member with no remark on a lower product may be only metastable too. Members can also differ in their cell, as each one's coverage shows, and unlike surfaces in their slab's thickness and in how fully they're ended."], "members": [{"member": "O", "note": "0.9 per nm²; O bonded to the surface's Ti at 2.01 Å; its class is unchecked against measurements", "r²SCAN+rVV10": -2.15, "rev-vdW-DF2": -2.46, "RPBE-D3": -1.99, "HSE06-D3": -1.84, "ωB97M-V": -1.87}, {"member": "OH", "note": "0.9 per nm²; O bonded to the surface's Ti at 2.10 Å; its class is unchecked against measurements", "r²SCAN+rVV10": -0.92, "rev-vdW-DF2": -1.0, "RPBE-D3": -0.76, "HSE06-D3": -0.7, "ωB97M-V": -0.65}, {"member": "H2O", "note": "0.9 per nm²; O bonded to the surface's Ti at 2.25 Å, hydrogen-bonded", "r²SCAN+rVV10": -1.04, "rev-vdW-DF2": -0.9, "RPBE-D3": -0.85, "HSE06-D3": -0.92, "ωB97M-V": -0.99}], "agreement": {"margin": 0.05, "all methods": {"on_each_member's_sign": {"agree": 3, "disagree": 0}, "on_each_pair's_order": {"agree": 2, "disagree": 1}}, "rev-vdW-DF2 against r²SCAN+rVV10": {"on_each_member's_sign": {"agree": 3, "disagree": 0}, "on_each_pair's_order": {"agree": 2, "disagree": 1}, "mean_difference": -0.0833, "mean_absolute_difference_as_percent_of_the_mean_size": 12.9, "mean_absolute_difference_in_changes_between_members_as_percent_of_their_mean_size": 36.6}, "RPBE-D3 against r²SCAN+rVV10": {"on_each_member's_sign": {"agree": 3, "disagree": 0}, "on_each_pair's_order": {"agree": 3, "disagree": 0}, "mean_difference": 0.17, "mean_absolute_difference_as_percent_of_the_mean_size": 12.4, "mean_absolute_difference_in_changes_between_members_as_percent_of_their_mean_size": 2.4}, "HSE06-D3 against r²SCAN+rVV10": {"on_each_member's_sign": {"agree": 3, "disagree": 0}, "on_each_pair's_order": {"agree": 3, "disagree": 0}, "mean_difference": 0.217, "mean_absolute_difference_as_percent_of_the_mean_size": 15.8, "mean_absolute_difference_in_changes_between_members_as_percent_of_their_mean_size": 15.4}, "ωB97M-V against r²SCAN+rVV10": {"on_each_member's_sign": {"agree": 3, "disagree": 0}, "on_each_pair's_order": {"agree": 3, "disagree": 0}, "mean_difference": 0.2, "mean_absolute_difference_as_percent_of_the_mean_size": 14.6, "mean_absolute_difference_in_changes_between_members_as_percent_of_their_mean_size": 18.7}}}]}